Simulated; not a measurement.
{"property": "nucleation of a metal on a surface: a small cluster, flat against heaped", "metal": "Ir", "atoms": 3, "substrate": "a free monolayer of MoS₂, with one top S in 16 missing", "series": ["Ir clusters on a free monolayer of MoS₂, with one top S in 16 missing, by the number of atoms", "Clusters of 3 atoms on a free monolayer of MoS₂, with one top S in 16 missing, by the metal", "Clusters of 3 Ir atoms, by the substrate"], "slab": "The sheet has the bulk crystal's lattice, and one atom is held so that it can't drift. Its cell has 47 atoms.", "method": "Plane-wave PAW DFT, with a dipole correction, a 2×2 k-mesh and 0.03 eV of Gaussian smearing, from which the energies are extrapolated to none. r²SCAN+rVV10 (cutoff 570 eV) chose the structures. PBEsol (420 eV) and rev-vdW-DF2 (420 eV) relaxed those again wherever they give a value, with no wider search. All are on r²SCAN+rVV10's lattice. In the DFT code each final energy had a search for lower electronic states with collinear spins, which doesn't try every magnetic order. There is no spin–orbit, zero-point or thermal term, and no vibrations were calculated. The free atom is in each method's lowest state, which needn't be the real atom's.", "search": "The learned potentials PET-MAD-S v1.6.0 and PET-OMat-S v1.0.0 (with D3) and a third one relaxed 410 random, grown and altered starts, and any that split or came within 4.3 Å of its periodic image was dropped. r²SCAN+rVV10 at 450 eV on a 1×1 k-mesh shifted off Γ began to relax 20 of their low structures, and went on with 6, of which 2 had the full settings. A potential also chose some of the relaxations' steps, but every structure here ends on DFT's own forces (at most 0.06 eV/Å, or 0.08 in the other relaxed methods).", "definitions": "A cluster is heaped if an atom sits on top of others, or stands over 1.2 Å above one and clearly further from the slab, so an upright one counts. Any other is called flat, and can be tilted, puckered or even three-dimensional. Either may be a saddle. One under which a bond of the slab has parted counts apart, as reacted. Reactions, alloying and defects weren't searched for. But for their difference, the energies are of the lower of flat and heaped, and a positive binding is a gain.", "known_errors": "This method missed our own marks against measurements. In r²SCAN+rVV10, dimers' binding on metals had a median error of 47% (0.09 eV; always guessing the measured median gives 34%), too strong in 6 of 14, with the right sign in 10 of 11 changes over 0.1 eV. Lone atoms' binding, nearly all on metals, had a median error of 26% (0.53 eV; always guessing the measured median gives 15%), too strong in 21 of 26, with the right sign in 48 of 62 changes over 0.1 eV. Whether the flat cluster of six is the lower gave the observed wetting in 50 of 59 pairs, and wrongly said 'wets' in 9 and 'does not wet' in 0, while guessing that metals alone are wetted gets 50. No nitride, silica or passivated face was among these. A search of twice the effort from another seed, on 25 random pairs of this sort, ended over 0.1 eV lower for 8 of 129 structures and as much higher for 1 (by at most 1.2 eV, or 11% of that one's binding against free atoms). It found 6 forms that the first hadn't, and missed 3. With a denser mesh (and a metal one layer thicker) or a wider sheet, the binding per atom of 12 clusters of four against free atoms moved by at most 0.09 eV (2%). Heaped less flat moved by at most 0.11 eV (10% of its mean size), but for one case whose new search missed the lowest heap, by 2.0 eV.", "doubts": ["The lone adatom sits in the cell's one vacancy, so a binding against lone adatoms or smaller clusters sets one cluster on one vacancy against parts that each have their own. It's far weaker than the binding of an atom that arrives over the perfect sheet, and a negative value doesn't mean that the atoms repel."], "energies_eV": {"heaped less flat, for the whole cluster (positive if flat is lower)": {"r²SCAN+rVV10": 1.28, "PBEsol": 1.47, "rev-vdW-DF2": 1.03}, "binding per atom, against lone adatoms": {"r²SCAN+rVV10": -0.12, "PBEsol": 0.09, "rev-vdW-DF2": -0.09}, "binding of the last atom, against a lone adatom": {"r²SCAN+rVV10": 0.47, "PBEsol": 0.64, "rev-vdW-DF2": 0.37}, "energy per atom over the bulk metal": {"r²SCAN+rVV10": 2.25, "PBEsol": 2.13, "rev-vdW-DF2": 2.16}, "binding per atom, against free atoms": {"r²SCAN+rVV10": 5.33, "PBEsol": 6.25, "rev-vdW-DF2": 5.55}}, "agreement_on_the_sign": {"heaped less flat, for the whole cluster (positive if flat is lower)": "all 3 methods agree", "binding per atom, against lone adatoms": "the methods disagree"}, "structures_in_r²SCAN+rVV10": {"surface_cell_ang": [[12.69, 0.0], [-6.35, 10.99]], "flat": {"shape": "planar", "raised_atoms": 0, "distances_between_neighbours_ang": [2.42, 2.49, 2.49], "each_atom's_nearest_in_the_slab_ang": ["S 2.35, S 2.35, Mo 2.59", "S 2.35, S 2.35, Mo 2.59", "S 2.32, S 2.32, Mo 2.55"], "heights_over_the_clean_slab's_highest_atom_but_H_ang": [0.99, 0.99, 0.96], "largest_move_of_a_slab_atom_but_H_ang": 0.26, "bader_charge_e": -0.05, "atoms'_Hirshfeld_moments_muB": [0.5, 0.5, -0.1], "moment_of_the_cell_muB": 1.0, "highest_filled_and_lowest_empty_level_on_the_mesh_from_the_vacuum_eV": [-5.3, -4.85], "binding_within_the_cluster_lifted_off_and_frozen_eV": 7.72, "binding_of_that_frozen_cluster_to_the_slab_eV": 8.26, "distance_to_its_periodic_image_ang": 10.2, "atoms_from_its_middle_ang": ["Ir 1.21 0.72 0.01", "Ir -1.21 0.72 0.01", "Ir 0.00 -1.45 -0.02"], "nearest_slab_atoms_ang": ["S -1.65 -2.78 -0.97", "S 1.65 -2.78 -0.97", "S -1.58 2.82 -0.98", "S 1.58 2.82 -0.98", "S -3.21 -0.03 -0.97", "S 3.21 -0.03 -0.97", "Mo 0.00 -1.94 -2.52", "Mo 1.65 0.98 -2.53", "Mo -1.65 0.98 -2.53"]}, "heaped": {"shape": "planar", "raised_atoms": 1, "distances_between_neighbours_ang": [2.32, 2.41, 2.44], "each_atom's_nearest_in_the_slab_ang": ["S 2.27, S 2.27", "S 4.08", "Mo 2.56, Mo 2.58, S 2.74, S 2.79, Mo 2.89"], "heights_over_the_clean_slab's_highest_atom_but_H_ang": [1.18, 2.58, 0.2], "largest_move_of_a_slab_atom_but_H_ang": 0.19, "bader_charge_e": -0.16, "atoms'_Hirshfeld_moments_muB": [-0.1, 0.4, 0.5], "moment_of_the_cell_muB": 1.0, "highest_filled_and_lowest_empty_level_on_the_mesh_from_the_vacuum_eV": [-5.32, -4.69], "binding_within_the_cluster_lifted_off_and_frozen_eV": 7.98, "binding_of_that_frozen_cluster_to_the_slab_eV": 6.73, "distance_to_its_periodic_image_ang": 10.8, "atoms_from_its_middle_ang": ["Ir 1.17 0.69 -0.14", "Ir -0.43 -0.23 1.26", "Ir -0.75 -0.45 -1.12"], "nearest_slab_atoms_ang": ["S 1.28 2.61 -1.34", "S 2.89 -0.19 -1.34", "Mo -0.34 -2.09 -3.05", "Mo -1.98 0.76 -3.04", "S -1.91 -2.92 -1.44", "Mo 1.20 0.70 -2.91", "S -3.50 -0.18 -1.44", "S 1.23 -2.95 -1.44", "S -1.94 2.54 -1.44"]}}, "lone_adatom": {"binding_against_the_free_atom_eV": {"r²SCAN+rVV10": 5.45, "PBEsol": 6.16, "rev-vdW-DF2": 5.64}, "in_r²SCAN+rVV10": {"each_atom's_nearest_in_the_slab_ang": ["Mo 2.51, Mo 2.60, Mo 2.60"], "heights_over_the_clean_slab's_highest_atom_but_H_ang": [0.18], "largest_move_of_a_slab_atom_but_H_ang": 0.12, "bader_charge_e": -0.3, "atoms'_Hirshfeld_moments_muB": [0.8], "moment_of_the_cell_muB": 1.0, "highest_filled_and_lowest_empty_level_on_the_mesh_from_the_vacuum_eV": [-5.54, -5.0]}}, "free_atom's_unpaired_electrons": {"r²SCAN+rVV10": 3.0, "PBEsol": 3.0, "rev-vdW-DF2": 3.0, "HSE06+D3(BJ)": 3.0}, "bulk_metal_cohesive_energy_eV": {"r²SCAN+rVV10": 7.58, "PBEsol": 8.38, "rev-vdW-DF2": 7.71}, "clean_slab_in_r²SCAN+rVV10": {"band_edges_from_the_vacuum_on_a_3x3_mesh_through_Gamma_eV": [-6.02, -4.85]}, "other_runs": "Those of the lone adatom, the clean slab and the other references are in this pair's record of two atoms, and each smaller cluster's in its own.", "run_times": ["relaxations with a learned potential, and not DFT, 4 runs (50 atoms): 1 to 11 s each on one shared H100.", "search for a cluster's structures on the learned potential PET-MAD-S v1.6.0 (50 atoms): 184 s on 8 vCPUs (Intel Xeon).", "search for a cluster's structures on the learned potential PET-OMat-S v1.0.0 (50 atoms): 325 s on 8 vCPUs (AMD EPYC).", "r²SCAN+rVV10 points of a first look at a cluster, in the DFT code, 6 runs (50 atoms): 162 to 497 s each on 8 vCPUs (AMD EPYC, Intel Xeon).", "r²SCAN+rVV10 points of a first look at a cluster (first steps chosen on PET-MAD-S v1.6.0, corrected to them), in the DFT code, 9 runs (50 atoms): 124 to 523 s each on 8 vCPUs (AMD EPYC, Intel Xeon).", "r²SCAN+rVV10 points of a first look at a cluster (first steps chosen on PET-OMat-S v1.0.0, corrected to them), in the DFT code, 5 runs (50 atoms): 108 to 301 s each on 8 vCPUs (AMD EPYC, Intel Xeon).", "r²SCAN+rVV10 points that relax a cluster, in the DFT code, 2 runs (50 atoms): 70 to 124 s each on 8 vCPUs (Intel Xeon).", "r²SCAN+rVV10 points that relax a cluster (first steps chosen on PET-OMat-S v1.0.0, corrected to them), in the DFT code, 2 runs (50 atoms): 119 to 124 s each on 8 vCPUs (AMD EPYC).", "r²SCAN+rVV10 points that relax a cluster (first steps chosen on PET-MAD-S v1.6.0, corrected to them), in the DFT code, 2 runs (50 atoms): 289 to 834 s each on 8 vCPUs (AMD EPYC, Intel Xeon).", "r²SCAN+rVV10 points that relax a cluster, with the search for lower states, in the DFT code, 2 runs (50 atoms): 253 to 393 s each on 16 vCPUs (AMD EPYC).", "PBEsol points that relax a cluster, with the search for lower states, in the DFT code, 2 runs (50 atoms): 206 to 218 s each on 16 vCPUs (AMD EPYC, Intel Xeon).", "rev-vdW-DF2 points that relax a cluster, with the search for lower states, in the DFT code, 2 runs (50 atoms): 109 to 172 s each on 16 vCPUs (AMD EPYC, Intel Xeon).", "r²SCAN+rVV10 single points of a cluster lifted off its slab, with the search for lower states, in the DFT code, 2 runs (3 atoms): 172 to 182 s each on 8 vCPUs (AMD EPYC)."]}